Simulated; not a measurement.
{"reaction": "SiH3N(CH3)2 + N2H4 → SiH3NHNH2 + HN(CH3)2", "what": "Protolysis in the gas: the NH2NH of N2H4 takes the place of N(CH3)2 on Si, and that leaves with its H.", "about": "One reaction of two uncharged molecules in the gas. The first is a precursor for atomic layer or chemical vapour deposition, a fragment of one or the product of its earlier exchanges, and the other a co-reactant, etchant, by-product or radical that it may meet. Such reactions run where doses overlap, and are only analogues of those on a surface. The reaction was listed by rule, so the same pair may react faster in another way, and its molecules may never have been made. Each is taken as a monomer, though some, such as BH3 and many of Al's, dimerise. Formulas show which atoms are joined, and no multiple bonds.", "method": {"program": "PySCF 2.15.1, in Gaussian basis sets with density fitting. Elements beyond Kr have scalar-relativistic core potentials, and lighter ones no relativity.", "search": "The learned potential OrbMol-v2 searched each molecule's shapes, conformers and spins. It sought the path from random guesses with the bonds half made, and by drawing the free molecules together, and followed each saddle down on both sides. Isomers of one complex are taken to interconvert freely.", "structures": "The lowest few forms of each molecule and the lowest path's saddles were relaxed in ωB97X-D3(BJ), in def2-TZVP with def2-SVP on C and H. So were that path's intermediates, and the reactants' complex and the deepest one where the potential binds them by over 34 kJ/mol, in one whole spin. That functional also gave the harmonic vibrations (by finite differences), the dipoles, the Mayer bond orders and the Hirshfeld charges, whose free atoms are spherical, spin-restricted Hartree–Fock ones.", "energies": "Single points on those structures in def2-TZVPD, with no counterpoise correction. ωB97M-V is the main method, and each molecule has the spin that is lowest in it. Open shells are unrestricted, and so is a singlet saddle, pair's complex or molecule with a partly filled d shell, where ωB97X-D3(BJ) finds that lower. Those states were tested for stability only in that functional, from which the others start. The d⁰ molecules of Cr, Ru and Os were tested too, unless a doubt says otherwise, but are taken as open shells only where all four functionals prefer that by 8 kJ/mol or more, since exact exchange favours it. Other singlet molecules are restricted and untested. r²SCAN has no exact exchange, and usually puts barriers too low. Spin–orbit coupling is left out, but for the levels of free O, OH and halogen atoms, which are from separate first-order PBE0 runs in our DFT code.", "CCSD(T)": "On restricted Hartree–Fock orbitals with a frozen core, in def2-TZVPP, plus MP2's change on going to def2-QZVPP. It isn't extrapolated to a complete basis. Transition metals' outer s and p shells, and the d shells of Ga to Br and In to I, are correlated in these valence bases with no counterpoise correction, which overbinds their saddles and complexes (by up to 26 kJ/mol, or 39%, in a few tests in MP2).", "thermal_terms": "Ideal gases at 1 bar, of rigid rotors with unscaled harmonic vibrations, each in one conformer. The entropy of modes under about 100 cm⁻¹ is damped by Grimme's formula. All the methods share these terms.", "rates": "Transition-state theory from the free reactants over each saddle, with Eckart's tunnelling. That is in series with their meeting, as hard spheres 5 Å across, and with the products' parting, by detailed balance with such a meeting (or for a single product, with its falling apart at kT/h). They're forward rates, in the limit of high pressure, with any complex in a steady state. An error of 10 kJ/mol changes one eightfold at 300 °C. The shared entropies' error can be tenfold too, and isn't in the spread."}, "known_errors": ["Against measurements on small molecules, ωB97M-V missed three of our five marks. Its reaction enthalpies are off by 7 kJ/mol on average (8%) in 27 cases with no transition metal, which passed, and by 20 (24%) in 14 with one, which missed. Its 16 rates of abstraction are off threefold on average, which passed. Its 12 other rates are off twentyfold, and their changes between like cases by 106%, which missed. The worst are its only two of transition metals: Ti(NMe2)4 with NH3 is ten million times too slow, for no known reason, and Fe(CO)4 with H2, which changes spin, 20,000 times too fast. Its 20 activation energies are off by 7 kJ/mol (42%), which missed. In that order CCSD(T), which lacks that Ti case, is off by 6%, 16%, elevenfold, eightfold and 21%. Four more cases have no calculated rate. Nearly all the rates are of silanes and germanes, and none is of Mo, W, Ru, Rh or Ir, nor of an exchange between centres, a silylation, an addition to an oxo or a transfer of O.", "In 47 random cases with a rate, most of them small, a separate search from other random starts gave one over ten times higher in 1 (2%), by 300,000 times, and over ten times lower in 2.", "DFT refines only the potential's lowest saddle for a stage, unless that fails. "], "molecules": {"SiH3N(CH3)2": {"spin": "singlet", "reacting_bonds": ["Si–N 1.72 Å, order 1.11"], "charges_e": ["Si +0.34"], "dipole_D": 1.06, "symmetry_number": 1}, "N2H4": {"spin": "singlet", "reacting_bonds": ["H–N 1.02 Å, order 0.99"], "dipole_D": 2.04, "symmetry_number": 2}, "SiH3NHNH2": {"spin": "singlet", "reacting_bonds": ["Si–N 1.72 Å, order 1.08; summed over that group's 2 donor atoms, 1.12"], "charges_e": ["Si +0.34"], "dipole_D": 2.33, "symmetry_number": 1}, "HN(CH3)2": {"spin": "singlet", "reacting_bonds": ["H–N 1.01 Å, order 0.98"], "dipole_D": 1.07, "symmetry_number": 1}}, "reaction_enthalpy_at_298_K_kJ_mol": {"ωB97M-V": 1.4, "PW6B95-D3(BJ)": 1.6, "PBE0-D3(BJ)": 1.9, "r²SCAN-D4": 0.9, "CCSD(T)": 2.7, "range": "1.8 kJ/mol, of values near zero", "signs": "too near zero to tell"}, "of_which_zero_point_kJ_mol": -0.1, "reaction_entropy_at_298_K_J_mol_K": 8.7, "ωB97M-V_reaction_free_energy_at_1_bar_kJ_mol": {"100 °C": -1.9, "200 °C": -3.0, "300 °C": -4.1, "400 °C": -5.3}, "paths": [{"whole_spin": "singlet", "tries": 160, "path": "The lowest found. A lower one may exist.", "stages": [{"saddle_between": "the reactants' complex and the products' complex, by descents on the potential, whose saddle is like this one", "imaginary_mode_cm-1": "1359i", "enthalpy_over_the_free_reactants_at_298_K_kJ_mol": {"ωB97M-V": 92.5, "PW6B95-D3(BJ)": 94.9, "PBE0-D3(BJ)": 80.5, "r²SCAN-D4": 77.1, "CCSD(T)": 94.3, "range": "17.8 kJ/mol, 20% of their mean size", "signs": "agree"}, "of_which_zero_point_kJ_mol": -2.6, "entropy_at_298_K_J_mol_K": -178.7, "parting": ["Si–N 1.89 Å, order 0.76", "H–N 1.33 Å, order 0.44"], "forming": ["Si–N 2.04 Å, order 0.60; summed over that group's 2 donor atoms, 0.62", "H–N 1.25 Å, order 0.50"], "charge_on_the_first_reactants_atoms_e": -0.01, "structure_Å": "C 0.00 0.00 0.00; H -0.93 0.21 0.55; H -0.10 -0.99 -0.48; H 0.14 0.77 -0.77; N 1.15 0.02 0.91; C 0.99 -0.90 2.03; H 1.83 -0.78 2.73; H 0.05 -0.70 2.57; H 0.99 -1.95 1.68; Si 2.80 -0.18 0.01; H 3.05 0.29 -1.38; H 2.50 -1.65 -0.32; H 3.95 -0.39 0.94; N 2.26 2.63 -0.41; H 2.94 2.68 -1.16; H 2.12 3.56 -0.05; N 2.74 1.76 0.62; H 1.68 1.13 1.13; H 3.57 2.12 1.09"}]}], "rates": {"°C": [100, 200, 300, 400], "log10_rate_constant_cm3_per_molecule_and_s": {"ωB97M-V": [-28.1, -25.4, -23.6, -22.2], "PW6B95-D3(BJ)": [-28.4, -25.7, -23.8, -22.4], "PBE0-D3(BJ)": [-26.4, -24.1, -22.5, -21.3], "r²SCAN-D4": [-25.9, -23.7, -22.2, -21.0], "CCSD(T)": [-28.3, -25.6, -23.7, -22.4], "range": [2.5, 2.0, 1.6, 1.4]}, "ωB97M-V_log10_chance_per_collision": [-18.7, -16.1, -14.3, -13.0], "ωB97M-V_limited_at_300_°C_by": "a saddle", "ωB97M-V_tunnelling_factor_at_the_highest_saddle": [4.2, 2.3, 1.7, 1.5]}, "run_times": ["search over shapes, conformers and spins, with the learned potential OrbMol-v2, 4 runs (6 to 13 atoms): 16 to 25 s each on 4 vCPUs (AMD EPYC).", "ωB97X-D3(BJ) relaxations and vibrations, and single points in four functionals, in PySCF, 4 runs (6 to 13 atoms): 35 to 245 s each on 4 vCPUs (AMD EPYC, Intel Xeon).", "search for a reaction's path, with the learned potential OrbMol-v2, 2 runs (19 atoms): 434 to 566 s each on 16 vCPUs (AMD EPYC).", "ωB97X-D3(BJ) saddle search and vibrations, and single points in four functionals, in PySCF (19 atoms): 726 s on 8 vCPUs (AMD EPYC).", "CCSD(T) in a triple-zeta basis, and MP2 in that and a quadruple-zeta one, in PySCF (19 atoms): 1,877 s on 16 vCPUs (AMD EPYC).", "CCSD(T) in a triple-zeta basis, and MP2 in that and a quadruple-zeta one, in PySCF (13 atoms): 349 s on 8 vCPUs (AMD EPYC).", "CCSD(T) in a triple-zeta basis, and MP2 in that and a quadruple-zeta one, in PySCF, 3 runs (6 to 10 atoms): 22 to 123 s each on 4 vCPUs (AMD EPYC, Intel Xeon)."]}